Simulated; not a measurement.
{"formula": "K2AgH3", "space_group": "Cmce", "property": "effective masses", "method": {"name": "r²SCAN without spin–orbit coupling or phonons, as the bare bands' conductivity masses, averaged over each edge's carriers at 300 K", "program": "The DFT code and BoltzTraP2 26.3.1", "known_error": "In our tests against HSE06 with spin–orbit coupling, r²SCAN's mean masses were 8% off for the electrons of 12 semiconductors and 13% off for the holes of nine, which were mostly too light."}, "notes": ["A carrier's mass is the harmonic mean over directions.", "The distance to the next band is the least at one k-point, among the states within 0.1 eV of the edge.", "Values are capped at 50 mₑ. A heavier mass is only rough, and the interpolation's noise can make it far too light.", "Coordinates of k are in the reciprocal axes of the conventional cell.", "The remaining notes are on the crystal's structure and ground state.", "The gap in r²SCAN is typically 20 to 30% too narrow, by our tests."], "caution": "The crystal's structure or ground state is in some doubt; see the notes after the results.", "structure": {"cell": {"a": 5.854, "b": 11.46, "c": 13.27}, "sites": [["K", "8f", 0, 0.056, 0.1513], ["K", "8f", 0, 0.1469, 0.5752], ["Ag", "8f", 0, 0.2469, 0.3348], ["H", "8e", 0.25, 0.2832, 0.25], ["H", "8f", 0, 0.0902, 0.3659], ["H", "8f", 0, 0.1552, 0.9445]], "relaxed_in": "r²SCAN", "starting_structure": "a guess, made by putting other elements into another crystal's structure, and relaxing or resizing it with learned potentials"}, "values": {"electron_mass_mₑ": 1.0, "electron_masses_by_direction_mₑ": {"along c": 0.75, "along a": 0.89, "along b": 2.3}, "electron_density_of_states_mass_mₑ": 1.8, "effective_density_of_conduction_states_at_300_K_per_cm3": 5.9e+19, "conduction_bottom_at": "near k = (0.5, 0, 0)", "distance_to_the_next_conduction_band_eV": 0.0, "hole_mass_mₑ": 2.0, "hole_masses_by_direction_mₑ": {"along a": 0.7, "along c": 41, "along b": "over 50"}, "hole_density_of_states_mass_mₑ": 6.1, "effective_density_of_valence_states_at_300_K_per_cm3": 3.8e+20, "valence_top_at": "zone-boundary point k = (0, 1, 0)", "distance_to_the_next_valence_band_eV": 0.0}, "ground_state": {"method": "r²SCAN", "program": "dft", "energy_above_hull_meV_per_atom": 0, "magnetic_order": "none"}, "notes_on_the_results": {"notes": ["Holes, whose edge lies at the zone-boundary point k = (0, 1, 0): 0.70 mₑ along a, 40.9 along c and 53 along b, with a harmonic mean of 2.04. Their density-of-states mass, with all bands and valleys, is 6.08 mₑ. At the edge's own wavevector, the next band lies 0.03 eV lower. Among the states within 0.1 eV of the edge, that vertical distance falls to zero.", "The remaining notes are on the crystal's structure and ground state.", "Learned potentials relaxed some other structures of this formula and put them higher, and DFT didn't calculate them, so one may still be lower."]}, "run_times": {"this_property": ["r²SCAN single point with band energies, 6 runs (24 atoms, 24 k-points): from 8 s (bands at 34 k-points) to 45 s (bands at 320 k-points) on 16 vCPUs (Intel Xeon), summing to 3.2 min.", "r²SCAN single point with band energies (24 atoms, 24 k-points, bands at 1 k-point): 16 s on 4 vCPUs (Intel Xeon).", "BoltzTraP2, band interpolation and Boltzmann transport (24 atoms, 8 bands, 562 irreducible k-points): 16 s on 4 vCPUs (Intel Xeon).", "Together these used 53 vCPU-minutes."]}}